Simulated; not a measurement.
{"property": "ideal tensile strength", "host": "GaSb", "host_structure": "zinc-blende", "load": "tension along [2 2 1]", "series": ["Ideal strengths of zinc-blende GaSb", "The ideal strength of zinc-blende crystals in tension along [2 2 1]"], "definition": "The crystal is stretched along [2 2 1], which is z, with its atoms and the other five stresses relaxed. The x axis is along [1 -1 0]. The ideal strength is the first peak of the true stress against the engineering strain, along a path that keeps the cell's periodicity and the symmetry that the load leaves. It is an upper bound for a crystal with no defects, and real ones usually fail far below it.", "method": "r²SCAN, PBEsol and RPBE each relaxed the crystal and followed its own path, in VASP 6.6.1 (a patched build), in a cell of 2 atoms with 4,096 k-points and Gaussian smearing of 0.1 eV. All values are from plane waves to 600 eV and the PAW datasets Ga_h and Sb_d_GW. Stresses were corrected for the basis's Pulay stress. An optimiser of ours relaxed whatever the load's symmetry leaves free, until what was left should change the stress by about 1% or 0.02 GPa, though a point, even the peak, can be some 6% high where the crystal is about to give way. The highest point was then nudged, within that symmetry, and relaxed again more tightly. A fall of under 2% or 0.03 GPa isn't counted as a peak. The peak is the highest calculated point, so its strain can be off by half a step, and its stress can be about 2% low. HSE06 is a single point at r²SCAN's peak, on 125 k-points. Its stress is the slope of its energy along that path, with r²SCAN's change to the finer mesh added, so it only estimates its own peak. The runs had no spin, and at the highest stress a start from parallel moments found no lower state. r²SCAN's path was tested near its highest stress, and further back if it was unstable there. The test took the phonons by finite displacements (Phonopy), at the 16 wavevectors of a supercell of 32 atoms with 32 k-points, and long waves in every direction from the elastic constants under that stress. It misses instabilities at other wavevectors, and any that has healed by that strain. Wavevectors are in the conventional cell's reciprocal vectors. Gaps are those on the k-mesh. There is no spin–orbit coupling, zero-point motion or temperature.", "known_errors": "On the cases calculated so far, the main method missed its check against published measurements, most of them taken from abstracts or at second hand: the limit in tension should be at least the strength of the best whiskers, nanowires and sheets, and was 2.4 times that at the median of 31 axes. But it was over 10% below in 5, mostly fcc metals along [1 1 0], whose measurements are themselves doubtful. Over all, the order was right in 84% of the pairs whose measurements differ by over 30%. In a sample of cases, a finer k-mesh with less smearing moved most peaks by under 1%, but several metals' by up to 7%. Where a curve pauses, the mesh can also decide whether that pause counts as the first peak, and so change the value severalfold. Single points in a second code, our DFT code, on the same structures gave most peak stresses within 2%, and all over 1 GPa within 6%. Where PBEsol's peak was estimated in the same way as HSE06's, as a test, it missed that functional's own by 1% at the median, but by over 10% in a few cases.", "doubts": ["Some of these results are doubtful; see the notes after them."], "peak_stress_GPa": {"r2SCAN": 9.79, "PBEsol": 8.93, "RPBE": 7.28, "HSE06": 9.91}, "strain_at_the_peak_percent": {"r2SCAN": 20.0, "PBEsol": 17.5, "RPBE": 17.5}, "how_the_path_ends": {"r2SCAN, PBEsol and RPBE": "The stress passes through a smooth peak."}, "earlier_instability": "In r²SCAN no tested phonon or long wave is clearly unstable at a strain of 17.5%, where the stress is 99% of its highest.", "peak_stress_over_modulus_under_this_load_r2SCAN": 0.102, "unstrained_crystal": {"space_group": "F-43m (216)", "conventional_cell_to_which_the_indices_refer": {"r2SCAN": {"a_ang": 6.135}, "PBEsol": {"a_ang": 6.113}, "RPBE": {"a_ang": 6.283}}, "modulus_under_this_load_from_the_elastic_constants_r2SCAN_GPa": 96, "the_same_from_a_parabola_through_the_path's_first_three_points_r2SCAN_GPa": 94, "structure_r2SCAN": {"cell_ang": [[-2.169, -2.169, 3.068], [2.169, -2.169, 3.068], [0.0, 1.446, 4.09]], "atoms_ang": ["Ga 0.000 0.000 0.000", "Sb 0.000 -0.723 2.556"]}}, "path_r2SCAN": {"columns": ["strain_percent", "stress_GPa", "energy_meV_per_atom", "volume_change_percent", "strain_along_x_percent", "strain_along_y_percent", "the_Ga–Sb_bond_that_stretches_most_ang", "gap_eV"], "rows": ["0.0 | 0.01 | 0.0 | 0.0 | 0.0 | 0.0 | 2.657 | 0.38", "1.0 | 0.93 | 0.9 | 0.6 | -0.1 | -0.3 | 2.67 | 0.3", "2.5 | 2.28 | 5.2 | 1.5 | -0.2 | -0.8 | 2.692 | 0.2", "5.0 | 4.32 | 19.9 | 3.1 | -0.3 | -1.5 | 2.731 | 0.14", "7.5 | 6.02 | 42.7 | 4.6 | -0.3 | -2.3 | 2.773 | 0.05", "10.0 | 7.4 | 72.0 | 6.1 | -0.4 | -3.2 | 2.817 | 0.0", "12.5 | 8.51 | 106.6 | 7.5 | -0.5 | -4.0 | 2.868 | 0.0", "15.0 | 9.27 | 144.8 | 8.9 | -0.3 | -5.0 | 2.922 | 0.0", "17.5 | 9.72 | 185.2 | 10.2 | -0.3 | -5.9 | 2.979 | 0.0", "20.0 | 9.79 | 226.2 | 11.5 | -0.2 | -6.9 | 3.057 | 0.0", "21.2 | 9.78 | 246.6 | 11.9 | -0.2 | -7.6 | 3.086 | 0.0", "22.5 | 9.1 | 266.1 | 13.7 | -0.1 | -7.0 | 3.186 | 0.0"]}, "path_PBEsol_strain_percent_and_stress_GPa": "0.0 0.01; 1.0 0.87; 2.5 2.12; 5.0 3.97; 7.5 5.57; 10.0 6.91; 12.5 7.9; 15.0 8.62; 17.5 8.93; 20.0 8.87", "path_RPBE_strain_percent_and_stress_GPa": "0.0 -0.03; 1.0 0.72; 2.5 1.81; 5.0 3.36; 7.5 4.69; 10.0 5.77; 12.5 6.56; 15.0 7.08; 17.5 7.28; 18.8 7.18; 20.0 6.85", "at_the_highest_stress_r2SCAN": {"space_group": "Cm (8)", "stresses_xx_yy_zz_yz_xz_xy_GPa_tension_positive": [0.0, 0.0, 9.79, 0.02, 0.0, 0.0], "bonds_in_the_cell_with_their_lengths_unstrained_and_here_ang": ["1 Ga–Sb: 2.66 to 3.06", "1 Ga–Sb: 2.66 to 2.77", "2 Ga–Sb: 2.66 to 2.66"], "structure": {"cell_ang": [[-2.165, -2.02, 3.523], [2.165, -2.02, 3.523], [0.0, 1.347, 5.014]], "atoms_ang": ["Ga 0.000 -0.054 0.005", "Sb 0.000 -0.620 3.010"]}}, "gaps_there_on_HSE06's_mesh_eV": {"HSE06": 0.0, "r2SCAN": 0.0}, "notes_on_the_results": {"doubts": ["HSE06's estimate is rough, since on its coarser k-mesh the same estimate of r²SCAN's own stress is 7% off."]}, "run_times": ["r²SCAN relaxation of the crystal, in VASP (2 atoms): 235 s on 16 vCPUs (AMD EPYC).", "r²SCAN relaxations along the path, in VASP, 4 runs (2 atoms): 1,411 to 1,613 s each on 16 vCPUs (AMD EPYC, Intel Xeon).", "r²SCAN single point at the peak, and a trial of moments, in VASP (2 atoms): 1,220 s on 16 vCPUs (AMD EPYC).", "HSE06 single point at the peak, in VASP (2 atoms): 1,800 s on 32 vCPUs (AMD EPYC).", "r²SCAN single point at the peak, in VASP (2 atoms): 53 s on 16 vCPUs (AMD EPYC).", "r²SCAN phonons and stiffness of the unstrained crystal, in VASP (32 atoms): 6,868 s on 32 vCPUs (Intel Xeon).", "r²SCAN phonons and stiffness of the strained crystal, in VASP (32 atoms): 35,059 s on 32 vCPUs (AMD EPYC).", "PBEsol relaxation of the crystal, in VASP (2 atoms): 38 s on 16 vCPUs (AMD EPYC).", "PBEsol relaxations along the path, in VASP, 3 runs (2 atoms): 197 to 1,406 s each on 16 vCPUs (AMD EPYC, Intel Xeon).", "RPBE relaxation of the crystal, in VASP (2 atoms): 53 s on 16 vCPUs (AMD EPYC).", "RPBE relaxations along the path, in VASP, 2 runs (2 atoms): 1,071 to 1,252 s each on 16 vCPUs (AMD EPYC, Intel Xeon)."]}